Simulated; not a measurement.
{"material": "amorphous Al₅₇Y₃₂Si₁₁ oxide", "family": "silicate, aluminate and oxynitride glasses", "design": {"Al": 57, "Mg": 0, "Sr": 0, "La": 0, "Y": 32, "Sc": 0, "Ta": 0, "Ti": 0, "nitrogen": 0}, "nominal_atomic_percent": {"Al": 22.31, "Y": 12.52, "Si": 4.3, "O": 60.86}, "method": "One small cell of this glass, which a learned potential quenched from the melt. r²SCAN in the DFT code relaxed the atoms without spin, in a cell whose volume the potential had set, and HSE06 was run on the result. A gap lies between a cell's highest filled and lowest empty levels at Γ, so tail and defect states count. The formation energy is from the elements' crystals and O₂ and N₂ molecules, with no correction. The quench is many orders of magnitude faster than any real melt's, and the glass has no hydrogen or pores, so a deposited film may be denser or lighter. This composition may crystallise or unmix when it is really melted.", "check_against_measurements": "None of these values has been checked against measurements.", "atoms_in_the_cell": {"Al": 18, "O": 50, "Si": 4, "Y": 10}, "shows_crystalline_order": false, "formation_energy_ev_per_atom": -3.309, "r2scan_gap_ev": 4.364, "hse06_gap_ev": 5.423, "relaxation": {"converged": true, "steps": 7, "energy_change_ev": -0.082, "largest_force_left_ev_per_angstrom": 0.047}, "structure_from_the_learned_potential": {"cubic_cell_side_angstrom": 10.147, "positions_angstrom": {"Al": [[0.118, 9.374, 2.554], [4.135, 9.751, 7.509], [4.503, 2.593, 6.448], [5.891, 5.109, 7.364], [4.307, 1.38, 9.641], [6.68, 9.212, 9.24], [5.75, 7.71, 5.654], [9.676, 1.858, 3.661], [0.0, 7.458, 0.093], [8.78, 0.821, 0.485], [1.718, 5.809, 1.9], [0.818, 9.909, 5.358], [8.918, 5.779, 2.064], [2.723, 4.684, 6.196], [9.409, 9.513, 8.165], [2.635, 1.808, 4.366], [6.883, 3.405, 4.782], [1.577, 7.669, 7.441]], "O": [[0.297, 5.634, 2.816], [0.785, 8.72, 1.053], [7.41, 8.142, 5.199], [4.69, 9.211, 1.767], [7.58, 9.709, 0.532], [3.716, 1.251, 3.041], [5.087, 7.275, 4.086], [2.23, 0.823, 5.733], [8.114, 2.365, 10.094], [3.898, 1.428, 7.669], [2.769, 8.823, 8.142], [2.071, 5.99, 7.393], [6.045, 3.747, 3.27], [7.751, 6.242, 3.345], [2.799, 4.417, 1.842], [1.372, 8.267, 5.831], [9.574, 0.899, 2.08], [2.858, 7.084, 2.293], [9.073, 4.327, 8.48], [3.477, 3.169, 5.109], [9.38, 6.391, 5.519], [8.603, 3.001, 4.507], [8.66, 7.076, 0.894], [2.913, 5.765, 4.826], [8.569, 4.381, 1.068], [6.343, 0.221, 3.344], [9.935, 0.51, 9.384], [7.072, 4.478, 6.199], [5.039, 9.296, 6.087], [6.102, 4.99, 9.159], [1.208, 2.35, 3.475], [1.477, 9.57, 3.62], [5.71, 5.788, 1.413], [7.686, 9.502, 7.826], [1.214, 6.175, 0.204], [5.38, 1.517, 1.062], [2.729, 0.694, 10.141], [6.238, 7.659, 9.912], [1.474, 3.539, 7.005], [0.126, 0.191, 6.95], [5.123, 9.984, 9.008], [4.311, 4.236, 7.175], [0.08, 7.937, 8.503], [6.045, 2.099, 5.741], [3.887, 6.494, 9.734], [9.088, 8.316, 3.336], [5.625, 6.756, 7.044], [3.78, 3.071, 9.869], [0.668, 3.153, 10.06], [9.394, 0.451, 4.663]], "Si": [[5.456, 6.261, 9.996], [5.063, 0.54, 2.383], [9.225, 3.608, 9.895], [8.549, 7.209, 4.44]], "Y": [[9.428, 4.462, 6.376], [2.185, 2.358, 1.41], [2.545, 4.785, 9.193], [6.369, 3.59, 1.015], [1.496, 1.488, 8.03], [6.81, 8.094, 2.05], [2.904, 7.938, 4.267], [3.011, 8.539, 0.435], [7.265, 0.225, 5.449], [4.386, 5.267, 3.261]]}}, "structure_relaxed_by_dft": {"cubic_cell_side_angstrom": 10.147, "positions_angstrom": {"Al": [[0.134, 9.363, 2.546], [4.163, 9.748, 7.5], [4.507, 2.594, 6.441], [5.888, 5.129, 7.357], [4.302, 1.374, 9.651], [6.692, 9.217, 9.259], [5.751, 7.696, 5.629], [9.677, 1.848, 3.68], [10.14, 7.44, 0.076], [8.789, 0.813, 0.495], [1.702, 5.798, 1.913], [0.827, 9.892, 5.351], [8.914, 5.782, 2.064], [2.721, 4.693, 6.195], [9.416, 9.51, 8.173], [2.63, 1.814, 4.376], [6.906, 3.41, 4.783], [1.6, 7.678, 7.431]], "O": [[0.28, 5.626, 2.819], [0.776, 8.699, 1.046], [7.408, 8.143, 5.174], [4.654, 9.223, 1.795], [7.573, 9.713, 0.561], [3.718, 1.284, 3.042], [5.109, 7.268, 4.049], [2.228, 0.821, 5.738], [8.107, 2.352, 10.099], [3.904, 1.43, 7.664], [2.786, 8.841, 8.136], [2.076, 5.992, 7.404], [6.066, 3.725, 3.264], [7.75, 6.25, 3.341], [2.791, 4.412, 1.839], [1.397, 8.26, 5.816], [9.586, 0.9, 2.088], [2.85, 7.071, 2.289], [9.055, 4.316, 8.49], [3.484, 3.174, 5.107], [9.387, 6.418, 5.507], [8.62, 3.012, 4.519], [8.658, 7.062, 0.888], [2.925, 5.776, 4.83], [8.56, 4.371, 1.083], [6.331, 0.239, 3.34], [9.937, 0.505, 9.388], [7.073, 4.51, 6.181], [5.055, 9.294, 6.064], [6.102, 5.012, 9.148], [1.201, 2.363, 3.5], [1.476, 9.583, 3.615], [5.691, 5.777, 1.403], [7.695, 9.497, 7.844], [1.203, 6.159, 0.216], [5.385, 1.523, 1.065], [2.746, 0.672, 0.022], [6.218, 7.673, 9.937], [1.46, 3.543, 6.984], [0.145, 0.164, 6.952], [5.143, 9.996, 9.007], [4.324, 4.234, 7.172], [0.1, 7.944, 8.503], [6.06, 2.103, 5.745], [3.887, 6.503, 9.718], [9.099, 8.314, 3.315], [5.575, 6.763, 7.026], [3.773, 3.059, 9.864], [0.649, 3.163, 10.081], [9.384, 0.446, 4.685]], "Si": [[5.45, 6.258, 9.996], [5.049, 0.556, 2.38], [9.211, 3.603, 9.906], [8.558, 7.22, 4.418]], "Y": [[9.439, 4.5, 6.388], [2.157, 2.354, 1.41], [2.534, 4.795, 9.204], [6.375, 3.58, 1.039], [1.509, 1.465, 7.995], [6.779, 8.074, 2.074], [2.925, 7.951, 4.247], [2.991, 8.531, 0.442], [7.244, 0.214, 5.427], [4.371, 5.248, 3.271]]}}, "run_times": ["a learned potential's quench at 7 K/ps in LAMMPS, 4 melts to a run, 4 runs (399 to 401 atoms): 3,506 to 5,188 s each on 4 vCPUs (AMD EPYC).", "a learned potential's quench of 6 small cells in LAMMPS (79 atoms): 324 s on 4 vCPUs (AMD EPYC).", "r²SCAN relaxation, 6 runs (79 to 82 atoms): 20 to 40 s each on 16 vCPUs (AMD EPYC, Intel Xeon).", "r²SCAN single point, 6 runs (79 to 82 atoms): 8 to 11 s each on 16 vCPUs (AMD EPYC, Intel Xeon).", "HSE06 single point, 6 runs (79 to 82 atoms): 14 to 20 s each on 16 vCPUs (AMD EPYC)."]}